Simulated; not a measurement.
{"property": "nucleation of a metal on a surface: a small cluster, flat against heaped", "metal": "Pt", "atoms": 5, "substrate": "a free monolayer of MoS₂, with one top S in 16 missing", "series": ["Pt clusters on a free monolayer of MoS₂, with one top S in 16 missing, by the number of atoms", "Clusters of 5 atoms on a free monolayer of MoS₂, with one top S in 16 missing, by the metal", "Clusters of 5 Pt atoms, by the substrate"], "slab": "The sheet has the bulk crystal's lattice, and one atom is held so that it can't drift. Its cell has 47 atoms.", "method": "Plane-wave PAW DFT, with a dipole correction, a 2×2 k-mesh and 0.03 eV of Gaussian smearing, from which the energies are extrapolated to none. r²SCAN+rVV10 (cutoff 570 eV) chose the structures. PBEsol (420 eV) and rev-vdW-DF2 (420 eV) relaxed those again wherever they give a value, with no wider search. All are on r²SCAN+rVV10's lattice. In the DFT code each final energy had a search for lower electronic states with collinear spins, which doesn't try every magnetic order. There is no spin–orbit, zero-point or thermal term, and no vibrations were calculated. The free atom is in each method's lowest state, which needn't be the real atom's.", "search": "The learned potentials PET-MAD-S v1.6.0 and PET-OMat-S v1.0.0 (with D3) and a third one relaxed 530 random, grown and altered starts, and any that split or came within 4.3 Å of its periodic image was dropped. r²SCAN+rVV10 at 450 eV on a 1×1 k-mesh shifted off Γ began to relax 22 of their low structures, and went on with 7, of which 5 had the full settings. A potential also chose some of the relaxations' steps, but every structure here ends on DFT's own forces (at most 0.06 eV/Å, or 0.08 in the other relaxed methods).", "definitions": "A cluster is heaped if an atom sits on top of others, or stands over 1.2 Å above one and clearly further from the slab, so an upright one counts. Any other is called flat, and can be tilted, puckered or even three-dimensional. Either may be a saddle. One under which a bond of the slab has parted counts apart, as reacted. Reactions, alloying and defects weren't searched for. But for their difference, the energies are of the lower of flat and heaped, and a positive binding is a gain.", "known_errors": "This method missed our own marks against measurements. In r²SCAN+rVV10, dimers' binding on metals had a median error of 47% (0.09 eV; always guessing the measured median gives 34%), too strong in 6 of 14, with the right sign in 10 of 11 changes over 0.1 eV. Lone atoms' binding, nearly all on metals, had a median error of 26% (0.53 eV; always guessing the measured median gives 15%), too strong in 21 of 26, with the right sign in 48 of 62 changes over 0.1 eV. Whether the flat cluster of six is the lower gave the observed wetting in 50 of 59 pairs, and wrongly said 'wets' in 9 and 'does not wet' in 0, while guessing that metals alone are wetted gets 50. No nitride, silica or passivated face was among these. A search of twice the effort from another seed, on 25 random pairs of this sort, ended over 0.1 eV lower for 8 of 129 structures and as much higher for 1 (by at most 1.2 eV, or 11% of that one's binding against free atoms). It found 6 forms that the first hadn't, and missed 3. With a denser mesh (and a metal one layer thicker) or a wider sheet, the binding per atom of 12 clusters of four against free atoms moved by at most 0.09 eV (2%). Heaped less flat moved by at most 0.11 eV (10% of its mean size), but for one case whose new search missed the lowest heap, by 2.0 eV.", "doubts": ["The lone adatom sits in the cell's one vacancy, so a binding against lone adatoms or smaller clusters sets one cluster on one vacancy against parts that each have their own. It's far weaker than the binding of an atom that arrives over the perfect sheet, and a negative value doesn't mean that the atoms repel.", "Some of these results are doubtful; see the notes after them."], "note": "Its flat form's atoms differ in height by 1.7 Å, so that form isn't a level layer.", "energies_eV": {"heaped less flat, for the whole cluster (positive if flat is lower)": {"r²SCAN+rVV10": -1.53, "PBEsol": -1.25, "rev-vdW-DF2": -1.42}, "binding per atom, against lone adatoms": {"r²SCAN+rVV10": -1.14, "PBEsol": -1.13, "rev-vdW-DF2": -1.14}, "binding of the last atom, against a lone adatom": {"r²SCAN+rVV10": -1.09, "PBEsol": -1.53, "rev-vdW-DF2": -1.16}, "energy per atom over the bulk metal": {"r²SCAN+rVV10": 1.44, "PBEsol": 1.42, "rev-vdW-DF2": 1.34}, "binding per atom, against free atoms": {"r²SCAN+rVV10": 4.67, "PBEsol": 5.0, "rev-vdW-DF2": 4.56}, "binding against two clusters, of 3 and 2 atoms": {"r²SCAN+rVV10": 0.19, "PBEsol": -0.22, "rev-vdW-DF2": 0.14}}, "agreement_on_the_sign": {"heaped less flat, for the whole cluster (positive if flat is lower)": "all 3 methods agree", "binding per atom, against lone adatoms": "all 3 methods agree"}, "structures_in_r²SCAN+rVV10": {"surface_cell_ang": [[12.69, 0.0], [-6.35, 10.99]], "flat": {"shape": "three-dimensional", "raised_atoms": 0, "distances_between_neighbours_ang": [2.55, 2.58, 2.67, 2.69, 2.71, 2.73, 2.74], "each_atom's_nearest_in_the_slab_ang": ["S 2.28", "S 2.25, S 2.57", "Mo 2.60, Mo 2.62, Mo 2.65", "S 2.26, S 2.38", "S 2.21"], "heights_over_the_clean_slab's_highest_atom_but_H_ang": [1.88, 1.72, 0.21, 1.53, 1.89], "largest_move_of_a_slab_atom_but_H_ang": 0.21, "bader_charge_e": -0.37, "atoms'_Hirshfeld_moments_muB": [0.5, 0.2, 0.0, 0.2, 0.5], "moment_of_the_cell_muB": 2.0, "highest_filled_and_lowest_empty_level_on_the_mesh_from_the_vacuum_eV": [-5.21, -4.78], "binding_within_the_cluster_lifted_off_and_frozen_eV": 14.14, "binding_of_that_frozen_cluster_to_the_slab_eV": 7.69, "distance_to_its_periodic_image_ang": 7.7, "atoms_from_its_middle_ang": ["Pt 0.16 -0.93 0.43", "Pt 2.65 -0.30 0.27", "Pt -1.29 0.65 -1.23", "Pt 0.86 1.70 0.09", "Pt -2.39 -1.12 0.44"], "nearest_slab_atoms_ang": ["S -2.84 -2.00 -1.54", "S 1.98 0.72 -1.61", "S 0.31 -2.02 -1.56", "S 0.35 3.45 -1.44", "S 3.50 -1.99 -1.47", "Mo -1.27 -1.14 -3.12", "Mo -2.86 1.63 -3.09", "Mo 0.32 1.65 -3.10", "S -4.41 0.71 -1.53", "S -2.83 3.40 -1.50", "S 5.11 0.71 -1.52", "S -1.26 0.72 -4.62"]}, "heaped": {"shape": "three-dimensional", "raised_atoms": 1, "distances_between_neighbours_ang": [2.53, 2.54, 2.55, 2.55, 2.58, 2.64, 2.66, 3.3], "each_atom's_nearest_in_the_slab_ang": ["Mo 2.61, Mo 2.63, Mo 2.64", "S 2.26", "S 2.25", "S 4.54", "S 2.21"], "heights_over_the_clean_slab's_highest_atom_but_H_ang": [0.27, 1.94, 1.95, 3.73, 2.07], "largest_move_of_a_slab_atom_but_H_ang": 0.17, "bader_charge_e": -0.29, "atoms'_Hirshfeld_moments_muB": [0.0, 0.4, 0.5, 0.2, 0.8], "moment_of_the_cell_muB": 2.0, "highest_filled_and_lowest_empty_level_on_the_mesh_from_the_vacuum_eV": [-5.25, -4.5], "binding_within_the_cluster_lifted_off_and_frozen_eV": 14.66, "binding_of_that_frozen_cluster_to_the_slab_eV": 8.71, "distance_to_its_periodic_image_ang": 9.7, "atoms_from_its_middle_ang": ["Pt 0.54 0.97 -1.72", "Pt -1.51 0.98 -0.05", "Pt 1.63 -0.78 -0.04", "Pt 0.15 0.27 1.74", "Pt -0.81 -1.45 0.08"], "nearest_slab_atoms_ang": ["S -1.05 -1.86 -2.08", "S 2.17 -1.72 -2.02", "S -2.56 0.99 -2.05", "Mo 0.57 -0.86 -3.58", "Mo -1.02 1.92 -3.62", "Mo 2.17 1.86 -3.60", "S 2.12 3.66 -2.04", "S -1.00 3.70 -2.03", "S 3.72 0.97 -2.03", "S 0.57 0.96 -5.12"]}}, "lone_adatom": {"binding_against_the_free_atom_eV": {"r²SCAN+rVV10": 5.81, "PBEsol": 6.13, "rev-vdW-DF2": 5.7}, "in_r²SCAN+rVV10": {"each_atom's_nearest_in_the_slab_ang": ["Mo 2.61, Mo 2.61, Mo 2.61"], "heights_over_the_clean_slab's_highest_atom_but_H_ang": [0.23], "largest_move_of_a_slab_atom_but_H_ang": 0.1, "bader_charge_e": -0.4, "atoms'_Hirshfeld_moments_muB": [0.0], "moment_of_the_cell_muB": 0.0, "highest_filled_and_lowest_empty_level_on_the_mesh_from_the_vacuum_eV": [-5.87, -4.34]}}, "free_atom's_unpaired_electrons": {"r²SCAN+rVV10": 2.0, "PBEsol": 2.0, "rev-vdW-DF2": 2.0, "HSE06+D3(BJ)": 2.0}, "bulk_metal_cohesive_energy_eV": {"r²SCAN+rVV10": 6.11, "PBEsol": 6.41, "rev-vdW-DF2": 5.9}, "clean_slab_in_r²SCAN+rVV10": {"band_edges_from_the_vacuum_on_a_3x3_mesh_through_Gamma_eV": [-6.02, -4.85]}, "other_runs": "Those of the lone adatom, the clean slab and the other references are in this pair's record of two atoms, and each smaller cluster's in its own.", "notes_on_the_results": {"doubts": ["The program questioned the state or energy of the free atom in PBEsol (fractionally_occupied_shell) and the free atom in rev-vdW-DF2 (fractionally_occupied_shell)."]}, "run_times": ["relaxations with a learned potential, and not DFT, 5 runs (52 atoms): 1 to 21 s each on one shared H100.", "search for a cluster's structures on the learned potential PET-MAD-S v1.6.0 (52 atoms): 483 s on 8 vCPUs (AMD EPYC).", "search for a cluster's structures on the learned potential PET-OMat-S v1.0.0 (52 atoms): 324 s on 8 vCPUs (AMD EPYC).", "r²SCAN+rVV10 points of a first look at a cluster, in the DFT code, 9 runs (52 atoms): 54 to 267 s each on 8 vCPUs (AMD EPYC, AMD EPYC 9755, Intel Xeon).", "r²SCAN+rVV10 points of a first look at a cluster (first steps chosen on PET-MAD-S v1.6.0, corrected to them), in the DFT code, 6 runs (52 atoms): 90 to 473 s each on 8 vCPUs (AMD EPYC, Intel Xeon).", "r²SCAN+rVV10 points of a first look at a cluster (first steps chosen on PET-OMat-S v1.0.0, corrected to them), in the DFT code, 7 runs (52 atoms): 62 to 224 s each on 8 vCPUs (AMD EPYC, Intel Xeon).", "r²SCAN+rVV10 points that relax a cluster (first steps chosen on PET-MAD-S v1.6.0, corrected to them), in the DFT code, 3 runs (52 atoms): 56 to 99 s each on 8 vCPUs (AMD EPYC, Intel Xeon).", "r²SCAN+rVV10 points that relax a cluster (first steps chosen on PET-OMat-S v1.0.0, corrected to them), in the DFT code (52 atoms): 504 s on 8 vCPUs (Intel Xeon).", "r²SCAN+rVV10 points that relax a cluster, with the search for lower states (first steps chosen on PET-MAD-S v1.6.0, corrected to them), in the DFT code (52 atoms): 1,134 s on 16 vCPUs (AMD EPYC).", "r²SCAN+rVV10 points that relax a cluster, with the search for lower states (first steps chosen on PET-OMat-S v1.0.0, corrected to them), in the DFT code (52 atoms): 587 s on 16 vCPUs (Intel Xeon).", "r²SCAN+rVV10 points that relax a cluster, in the DFT code, 3 runs (52 atoms): 62 to 171 s each on 8 vCPUs (AMD EPYC 9755).", "r²SCAN+rVV10 points that relax a cluster, with the search for lower states, in the DFT code, 3 runs (52 atoms): 480 to 1,081 s each on 16 vCPUs (AMD EPYC 9755, Intel Xeon).", "PBEsol points that relax a cluster, with the search for lower states, in the DFT code (52 atoms): 387 s on 16 vCPUs (Intel Xeon).", "rev-vdW-DF2 points that relax a cluster, with the search for lower states, in the DFT code (52 atoms): 199 s on 16 vCPUs (AMD EPYC).", "r²SCAN+rVV10 single points of a cluster lifted off its slab, with the search for lower states, in the DFT code, 2 runs (5 atoms): 392 to 612 s each on 8 vCPUs (AMD EPYC 9755).", "PBEsol points that relax a cluster, with the search for lower states (first steps chosen on PET-OMat-S v1.0.0, corrected to them), in the DFT code (52 atoms): 295 s on 16 vCPUs (AMD EPYC).", "rev-vdW-DF2 points that relax a cluster, with the search for lower states (first steps chosen on PET-OMat-S v1.0.0, corrected to them), in the DFT code (52 atoms): 913 s on 16 vCPUs (Intel Xeon 6975P-C)."]}